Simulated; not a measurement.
{"formula": "Mg3VIr4", "space_group": "P4/mmm", "property": "magnetic ground state among collinear orders", "method": {"name": "r²SCAN", "program": "dft", "known_error": "On metals of V to Ni other than oxides and halides in our tests, it told rightly whether a magnet has a net moment or is an antiferromagnet in 82 of 96, made strong magnets' net moments 14% too large on average, and gave moments to 13 of 22 that have no magnetic order. Its competing phases and elements may have used any of our builds. Put on one zero, their energies agreed within 0.13 meV per atom in nine of ten, but about one magnetic run in fifty ended in another state."}, "notes": ["The values leave out spin–orbit coupling."], "values": {"magnetic_order": "none", "kind_of_order_is_decided_in_this_method": true, "net_moment_μB_per_formula_unit": 0.0}, "structure": {"cell": {"a": 4.306, "c": 6.171}, "sites": [["Mg", "1a", 0, 0, 0], ["Mg", "1b", 0, 0, 0.5], ["Mg", "1c", 0.5, 0.5, 0], ["V", "1d", 0.5, 0.5, 0.5], ["Ir", "4i", 0, 0.5, 0.2606]], "relaxed_in": "r²SCAN", "starting_structure": "a guess, made by putting other elements into another crystal's structure, and relaxing or resizing it with learned potentials"}, "ground_state": {"method": "r²SCAN", "program": "dft", "energy_above_hull_meV_per_atom": 0}, "notes_on_the_results": {"notes": ["No lower state came from starting with parallel or opposed spins."]}}